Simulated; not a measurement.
{"series": "Thermal ALD on hexagonal MoSi₂(10-11) with SiH2I2", "what_changes": "the metal's precursor", "about": "These values are gathered from the members' own records, and the series may have further members that aren't given here. A pair of members is compared in the methods that have both. The methods disagree on it if two put it in opposite orders, each by more than any stated margin, and it's otherwise too close to tell if one is within that margin. Signs are counted likewise. A percentage is null where the mean size is within the margin. Agreement between methods doesn't show that they're right.", "quantities": [{"quantity": "the lowest temperature at which the film grows, limited or not, in K", "methods_and_checks": ["Our own mean-field simulations of thermal ALD on one face of the film, every 25 °C from 50 to 650 °C, with rate constants from plane-wave DFT: rev-vdW-DF2's structures and vibrations, and each functional's single points. Doses are 10 Pa of the precursor for 2 s and 100 Pa of each co-reactant for 10 s. optB88-vdW is close kin to rev-vdW-DF2, and RPBE has no dispersion, which can give a molecule a false barrier to landing. The model has only the film's own surface and buries free carbon only where a quantity says so, so it can miss the decomposition that ends a real window. It assumes that by-products never return, so that an uphill cycle can run, that a dose of Si or B limits itself, and that just one layer of a compound film can react in a cycle, and mixes freely. It also assumes that H and a co-reactant's own species don't crowd the precursor's, though in DFT's layers they do. Many windows rest on that, so a note gives rev-vdW-DF2's value with shared crowding where it differs. Each cycle has its own list of steps, whose choice can change a carbon-bearing precursor's growth hundreds of times, and decide whether there is any. A full layer can jam, since a step's products need their whole size in it, which can give a false lack of growth. Growth can be very sensitive to those sizes: making one residue 7% smaller cut one cycle's a hundredfold, and giving fragments that differ only in H their own sizes, in place of one, moved some onsets by over 200 K, in several functionals alike. Growth counts as the film's where it's near its composition, the precursor doesn't go on depositing with its residues, and no one foreign solid stays favoured, with over one atom a nm² of its foreign elements on the face, through all the doses (in unlimited growth, the precursor's) of the last cycle, or of most of the last ones where they swing. One usually is after some dose, so a real film may be impure. Growth doesn't count as self-limited where a longer dose of the precursor, or of a co-reactant with Al or Zn, was found to raise the deposit steeply, to several layers. All four functionals put every checked deposition from a halide, a carbonyl or RuO4 too far uphill, by about half of its enthalpy's mean size, so a lack of growth, or etching, may be false even where they agree. This model missed our pass mark against published processes (70% of each outcome right, and temperatures within 50 K, better than guessing their median and 75% in order). So did an earlier version, whose cases guided its changes. It ran at its own doses, on flat faces, and is fitted to no case, but wasn't built blind to any. Growth counted, self-limited or not, at any temperature that the paper tried, unless one foreign solid stayed favoured. The figures are rev-vdW-DF2's. Its new cases are too few for a pass. Of 6 processes that grew the metal, it grew it in 3, but all of those are just old cases with one more dose. In 6 that grew an oxide or a nitride, it grew no metal, but nothing else either. For 7 precursors, its temperatures of decomposition were a mean 219 K from the published ones (42% of the absolute temperature; +162 K with its sign), or 120 K (23%; +40 K) if their carbon can become graphite, against 85 K for guessing their median. Many of the published ones are only upper bounds, and one is disputed. On the old cases, which are no test of the changes, it grew the metal in 19 of the 24 that did (RPBE in 4, and rev-vdW-DF2 in 2 if every adsorbate crowds every other), and wrongly in 3 of the 11 that didn't. It was off by 78 K (16%; +58 K) in 18 lowest reported temperatures of growth, against 47 K for guessing, and by 267 K (50%; +255 K) in 8 of decomposition, or 126 K (24%; +37 K) with graphite, against 86 K. Temperatures outside 50 to 650 °C count as those ends, and without graphite 9 of the 15 precursors didn't decompose below 650 °C. Most of the processes that grew the metal burn the ligands of Ru, Rh or Ir, and none confirms the model's growth from a chloride, or of a silicide or an aluminide. The model also missed our pass mark on published processes for Co, Cu, Ni, Pt, W and four nitrides, with no silicide or aluminide among them. They were listed beforehand, but the model was then changed after runs on closely related cycles, and a few weren't calculated. In rev-vdW-DF2 it grew the metal in 13 of 15 that did (7 if every adsorbate crowds every other, and 4 in RPBE), though two of those were only a Cu precursor's own decomposition. The count stayed at 13 until more of nitrogen's steps were added, which made it 14, but that came after these results had been seen, so the gain is no test. It grew the metal in just 2 of 12 more that had been set aside as poorer tests. It grew a conducting nitride in 2 of 10 that did, and only from 450 °C. Of 28 that gave an oxide, another nitride or nothing, it wrongly grew the conductor in 11 (4 with that crowding), and nothing in 14. With O₂ or O₃ as the only co-reactant, all 12 processes of Co, Cu, Ni and W really gave oxides, but it gave the metal in 7. It was off by a mean 122 K (23% of the absolute temperature; +89 K with its sign) in 11 lowest reported temperatures of growth, most of all on the nitrides, against 79 K for guessing their median. In 11 temperatures of decomposition, many only bounds and none on Cu or Ni, it was off by 264 K (51%; +264 K), or 135 K (26%; +84 K) with graphite, against 66 K. Those figures count as 650 °C the 2 that didn't grow below that, and the 7 that didn't decompose (1 with graphite)."], "members": [{"member": "Mo((CH3)3CN)2(N(CH3)2)2", "note": "None up to 923 K in rev-vdW-DF2, r²SCAN+rVV10, optB88-vdW and RPBE. How much of it would form wasn't calculated. Any metal from the precursor by itself grows at this compound face's rates, though it would soon cover the face, so such growth may be false. The precursor's carbon has no sink in the model's main runs, so any that stays shuts the face, and limits the growth by assumption. A lack of deposition by the precursor alone, or a window's upper end, is therefore no sign that it's stable. In the other limit, if its carbon can also become graphite with no barrier, which may be too easy, the precursor alone first goes on depositing at 550 °C in rev-vdW-DF2. Only bare C atoms and chains become graphite, so any other fragments can jam the face, and delay that by over 100 K. Near or below the simulated amounts of I* and N*, DFT's layers rebuild the face or react, so their saturation is unsure, and a real face may go on reacting."}, {"member": "Mo(C6H6)2", "note": "None up to 923 K in rev-vdW-DF2, r²SCAN+rVV10, optB88-vdW and RPBE. How much of it would form wasn't calculated. The precursor's carbon has no sink in the model's main runs, so any that stays shuts the face, and limits the growth by assumption. A lack of deposition by the precursor alone, or a window's upper end, is therefore no sign that it's stable. In the other limit, if its carbon can also become graphite with no barrier, which may be too easy, the precursor alone first goes on depositing at 525 °C in rev-vdW-DF2. Only bare C atoms and chains become graphite, so any other fragments can jam the face, and delay that by over 100 K. Near or below the simulated amounts of I*, DFT's layers rebuild the face or react, so their saturation is unsure, and a real face may go on reacting."}, {"member": "Mo(CO)6", "note": "None up to 923 K in rev-vdW-DF2, r²SCAN+rVV10, optB88-vdW and RPBE. The precursor's carbon has no sink in the model's main runs, so any that stays shuts the face, and limits the growth by assumption. A lack of deposition by the precursor alone, or a window's upper end, is therefore no sign that it's stable. In the other limit, if its carbon can also become graphite with no barrier, which may be too easy, the precursor alone still stops up to 650 °C in rev-vdW-DF2. Other residues, or fragments that don't reach bare C, can still shut the face, so that is no sign of stability either. Near or below the simulated amounts of I*, DFT's layers rebuild the face or react, so their saturation is unsure, and a real face may go on reacting."}, {"member": "Mo(N(CH3)2)4", "note": "None up to 923 K in rev-vdW-DF2, r²SCAN+rVV10, optB88-vdW and RPBE. Any metal from the precursor by itself grows at this compound face's rates, though it would soon cover the face, so such growth may be false. The precursor's carbon has no sink in the model's main runs, so any that stays shuts the face, and limits the growth by assumption. A lack of deposition by the precursor alone, or a window's upper end, is therefore no sign that it's stable. In the other limit, if its carbon can also become graphite with no barrier, which may be too easy, the precursor alone first goes on depositing at 50 °C in rev-vdW-DF2. Only bare C atoms and chains become graphite, so any other fragments can jam the face, and delay that by over 100 K. Near or below the simulated amounts of I* and N*, DFT's layers rebuild the face or react, so their saturation is unsure, and a real face may go on reacting."}, {"member": "Mo(PF3)6", "note": "None up to 923 K in rev-vdW-DF2, r²SCAN+rVV10, optB88-vdW and RPBE. Near or below the simulated amounts of I*, DFT's layers rebuild the face or react, so their saturation is unsure, and a real face may go on reacting."}, {"member": "MoBr4", "note": "None up to 923 K in RPBE. With shared crowding, 698 K. At 375 °C rev-vdW-DF2 favours solid MoBr2 after MoBr4, by 0.08 eV an atom. The model keeps such atoms on top, for another dose to remove, so a real film may be less pure, or that solid. Any metal from the precursor by itself grows at this compound face's rates, though it would soon cover the face, so such growth may be false. MoBr3 leaves as fast as its vapour pressure in the model allows at 400 °C in r²SCAN+rVV10. That rate is an upper bound, and the pressure can be several powers of ten off, so any etching, onset or end of growth there is unsure. Up to 400 °C the film is etched as MoBr3 in only some functionals (375 to 400 °C in RPBE), so that may be their error. At 375 °C that gas's vapour pressure is about 1e-4 Pa in rev-vdW-DF2, 1e-6 Pa in r²SCAN+rVV10, 1e-5 Pa in optB88-vdW and 1e7 Pa in RPBE. In rev-vdW-DF2 at 275 to 400 °C a dose converts or removes nearly all of the main solid in the one layer within reach, so with a deeper reach it might go on. Near or below the simulated amounts of Br* and I*, DFT's layers rebuild the face or react, so their saturation is unsure, and a real face may go on reacting.", "r²SCAN+rVV10": 648.0}, {"member": "MoCl4", "note": "None up to 923 K in RPBE. At 375 °C rev-vdW-DF2 favours solid MoCl2 after MoCl4, by 0.07 eV an atom. The model keeps such atoms on top, for another dose to remove, so a real film may be less pure, or that solid. In rev-vdW-DF2 at 275 to 400 °C a dose converts or removes nearly all of the main solid in the one layer within reach, so with a deeper reach it might go on. Near or below the simulated amounts of Cl* and I*, DFT's layers rebuild the face or react, so their saturation is unsure, and a real face may go on reacting.", "r²SCAN+rVV10": 698.0}, {"member": "MoCl5", "note": "None up to 923 K in rev-vdW-DF2, r²SCAN+rVV10, optB88-vdW and RPBE. At 250 °C in r²SCAN+rVV10; 250 °C in optB88-vdW the cycles don't settle, but swing, and their mean is given. Such swings need the model's uniform layer, and may not be real. In rev-vdW-DF2 at 300 to 400 °C a dose converts or removes nearly all of the main solid in the one layer within reach, so with a deeper reach it might go on. Near or below the simulated amounts of Cl* and I*, DFT's layers rebuild the face or react, so their saturation is unsure, and a real face may go on reacting."}, {"member": "MoF5", "note": "None up to 923 K in RPBE. MoF4 leaves as fast as its vapour pressure in the model allows at 100 °C in rev-vdW-DF2; 150 °C in optB88-vdW. That rate is an upper bound, and the pressure can be several powers of ten off, so any etching, onset or end of growth there is unsure. In rev-vdW-DF2 at 300 to 400 °C a dose converts or removes nearly all of the main solid in the one layer within reach, so with a deeper reach it might go on. Near or below the simulated amounts of F* and I*, DFT's layers rebuild the face or react, so their saturation is unsure, and a real face may go on reacting."}, {"member": "MoF6", "note": "None up to 923 K in RPBE. At 250 to 275 °C in r²SCAN+rVV10 the cycles don't settle, but swing, and their mean is given. Such swings need the model's uniform layer, and may not be real. In rev-vdW-DF2 at 275 to 400 °C a dose converts or removes nearly all of the main solid in the one layer within reach, so with a deeper reach it might go on. Near or below the simulated amounts of F* and I*, DFT's layers rebuild the face or react, so their saturation is unsure, and a real face may go on reacting."}, {"member": "MoH2Cp2", "note": "None up to 923 K in rev-vdW-DF2, r²SCAN+rVV10, optB88-vdW and RPBE. How much of it would form wasn't calculated. Any metal from the precursor by itself grows at this compound face's rates, though it would soon cover the face, so such growth may be false. The precursor's carbon has no sink in the model's main runs, so any that stays shuts the face, and limits the growth by assumption. A lack of deposition by the precursor alone, or a window's upper end, is therefore no sign that it's stable. In the other limit, if its carbon can also become graphite with no barrier, which may be too easy, the precursor alone first goes on depositing at 450 °C in rev-vdW-DF2. Only bare C atoms and chains become graphite, so any other fragments can jam the face, and delay that by over 100 K. Near or below the simulated amounts of I*, DFT's layers rebuild the face or react, so their saturation is unsure, and a real face may go on reacting."}, {"member": "MoI4", "note": "None up to 923 K in rev-vdW-DF2, r²SCAN+rVV10, optB88-vdW and RPBE. Any metal from the precursor by itself grows at this compound face's rates, though it would soon cover the face, so such growth may be false. MoI3 leaves as fast as its vapour pressure in the model allows at 425 °C in r²SCAN+rVV10. That rate is an upper bound, and the pressure can be several powers of ten off, so any etching, onset or end of growth there is unsure. In rev-vdW-DF2 MoI4's dose is over 10,000 times its vapour pressure at 50 to 75 °C, so it would probably just condense there. The model doesn't let it, so any growth there may be false. In rev-vdW-DF2 at 150 to 225 °C a dose converts or removes nearly all of the main solid in the one layer within reach, so with a deeper reach it might go on. Near or below the simulated amounts of I*, DFT's layers rebuild the face or react, so their saturation is unsure, and a real face may go on reacting."}, {"member": "MoO2Br2", "note": "None up to 923 K in rev-vdW-DF2, r²SCAN+rVV10, optB88-vdW and RPBE. How much of it would form wasn't calculated. MoOBr3 or SiO leaves as fast as its vapour pressure in the model allows at 550 to 650 °C in rev-vdW-DF2; 75 and 550 to 650 °C in optB88-vdW. That rate is an upper bound, and the pressure can be several powers of ten off, so any etching, onset or end of growth there is unsure. Near or below the simulated amounts of I* and O*, DFT's layers rebuild the face or react, so their saturation is unsure, and a real face may go on reacting."}, {"member": "MoO2Cl2", "note": "None up to 923 K in rev-vdW-DF2, r²SCAN+rVV10, optB88-vdW and RPBE. How much of it would form wasn't calculated. SiO leaves as fast as its vapour pressure in the model allows at 550 to 650 °C in rev-vdW-DF2; 550 to 650 °C in optB88-vdW. That rate is an upper bound, and the pressure can be several powers of ten off, so any etching, onset or end of growth there is unsure. Near or below the simulated amounts of I* and O*, DFT's layers rebuild the face or react, so their saturation is unsure, and a real face may go on reacting."}, {"member": "MoOCl4", "note": "None up to 923 K in rev-vdW-DF2 and RPBE. SiO leaves as fast as its vapour pressure in the model allows at 550 to 650 °C in rev-vdW-DF2; 550 to 650 °C in optB88-vdW. That rate is an upper bound, and the pressure can be several powers of ten off, so any etching, onset or end of growth there is unsure. At 250 °C in r²SCAN+rVV10 the cycles don't settle, but swing, and their mean is given. Such swings need the model's uniform layer, and may not be real. Up to 400 °C the film is etched as MoOCl3 in only some functionals (275 and 325 to 375 °C in rev-vdW-DF2; 250 to 275 °C in optB88-vdW; 150 to 400 °C in RPBE), so that may be their error. Up to 400 °C the film is etched as MoCl4 in only some functionals (125 °C in RPBE), so that may be their error. In rev-vdW-DF2 at 275 to 400 °C a dose converts or removes nearly all of the main solid in the one layer within reach, so with a deeper reach it might go on. Near or below the simulated amounts of Cl*, I* and O*, DFT's layers rebuild the face or react, so their saturation is unsure, and a real face may go on reacting.", "optB88-vdW": 648.0}]}, {"quantity": "the lowest temperature at which the precursor by itself goes on depositing its metal, or a carbide, nitride, oxide or phosphide of it, in K", "methods_and_checks": ["Our own mean-field simulations of thermal ALD on one face of the film, every 25 °C from 50 to 650 °C, with rate constants from plane-wave DFT: rev-vdW-DF2's structures and vibrations, and each functional's single points. Doses are 10 Pa of the precursor for 2 s and 100 Pa of each co-reactant for 10 s. optB88-vdW is close kin to rev-vdW-DF2, and RPBE has no dispersion, which can give a molecule a false barrier to landing. The model has only the film's own surface and buries free carbon only where a quantity says so, so it can miss the decomposition that ends a real window. It assumes that by-products never return, so that an uphill cycle can run, that a dose of Si or B limits itself, and that just one layer of a compound film can react in a cycle, and mixes freely. It also assumes that H and a co-reactant's own species don't crowd the precursor's, though in DFT's layers they do. Many windows rest on that, so a note gives rev-vdW-DF2's value with shared crowding where it differs. Each cycle has its own list of steps, whose choice can change a carbon-bearing precursor's growth hundreds of times, and decide whether there is any. A full layer can jam, since a step's products need their whole size in it, which can give a false lack of growth. Growth can be very sensitive to those sizes: making one residue 7% smaller cut one cycle's a hundredfold, and giving fragments that differ only in H their own sizes, in place of one, moved some onsets by over 200 K, in several functionals alike. Growth counts as the film's where it's near its composition, the precursor doesn't go on depositing with its residues, and no one foreign solid stays favoured, with over one atom a nm² of its foreign elements on the face, through all the doses (in unlimited growth, the precursor's) of the last cycle, or of most of the last ones where they swing. One usually is after some dose, so a real film may be impure. Growth doesn't count as self-limited where a longer dose of the precursor, or of a co-reactant with Al or Zn, was found to raise the deposit steeply, to several layers. All four functionals put every checked deposition from a halide, a carbonyl or RuO4 too far uphill, by about half of its enthalpy's mean size, so a lack of growth, or etching, may be false even where they agree. This model missed our pass mark against published processes (70% of each outcome right, and temperatures within 50 K, better than guessing their median and 75% in order). So did an earlier version, whose cases guided its changes. It ran at its own doses, on flat faces, and is fitted to no case, but wasn't built blind to any. Growth counted, self-limited or not, at any temperature that the paper tried, unless one foreign solid stayed favoured. The figures are rev-vdW-DF2's. Its new cases are too few for a pass. Of 6 processes that grew the metal, it grew it in 3, but all of those are just old cases with one more dose. In 6 that grew an oxide or a nitride, it grew no metal, but nothing else either. For 7 precursors, its temperatures of decomposition were a mean 219 K from the published ones (42% of the absolute temperature; +162 K with its sign), or 120 K (23%; +40 K) if their carbon can become graphite, against 85 K for guessing their median. Many of the published ones are only upper bounds, and one is disputed. On the old cases, which are no test of the changes, it grew the metal in 19 of the 24 that did (RPBE in 4, and rev-vdW-DF2 in 2 if every adsorbate crowds every other), and wrongly in 3 of the 11 that didn't. It was off by 78 K (16%; +58 K) in 18 lowest reported temperatures of growth, against 47 K for guessing, and by 267 K (50%; +255 K) in 8 of decomposition, or 126 K (24%; +37 K) with graphite, against 86 K. Temperatures outside 50 to 650 °C count as those ends, and without graphite 9 of the 15 precursors didn't decompose below 650 °C. Most of the processes that grew the metal burn the ligands of Ru, Rh or Ir, and none confirms the model's growth from a chloride, or of a silicide or an aluminide. The model also missed our pass mark on published processes for Co, Cu, Ni, Pt, W and four nitrides, with no silicide or aluminide among them. They were listed beforehand, but the model was then changed after runs on closely related cycles, and a few weren't calculated. In rev-vdW-DF2 it grew the metal in 13 of 15 that did (7 if every adsorbate crowds every other, and 4 in RPBE), though two of those were only a Cu precursor's own decomposition. The count stayed at 13 until more of nitrogen's steps were added, which made it 14, but that came after these results had been seen, so the gain is no test. It grew the metal in just 2 of 12 more that had been set aside as poorer tests. It grew a conducting nitride in 2 of 10 that did, and only from 450 °C. Of 28 that gave an oxide, another nitride or nothing, it wrongly grew the conductor in 11 (4 with that crowding), and nothing in 14. With O₂ or O₃ as the only co-reactant, all 12 processes of Co, Cu, Ni and W really gave oxides, but it gave the metal in 7. It was off by a mean 122 K (23% of the absolute temperature; +89 K with its sign) in 11 lowest reported temperatures of growth, most of all on the nitrides, against 79 K for guessing their median. In 11 temperatures of decomposition, many only bounds and none on Cu or Ni, it was off by 264 K (51%; +264 K), or 135 K (26%; +84 K) with graphite, against 66 K. Those figures count as 650 °C the 2 that didn't grow below that, and the 7 that didn't decompose (1 with graphite)."], "members": [{"member": "Mo((CH3)3CN)2(N(CH3)2)2", "note": "No temperature can be given in RPBE. Any metal from the precursor by itself grows at this compound face's rates, though it would soon cover the face, so such growth may be false. The precursor's carbon has no sink in the model's main runs, so any that stays shuts the face, and limits the growth by assumption. A lack of deposition by the precursor alone, or a window's upper end, is therefore no sign that it's stable. In the other limit, if its carbon can also become graphite with no barrier, which may be too easy, the precursor alone first goes on depositing at 550 °C in rev-vdW-DF2. Only bare C atoms and chains become graphite, so any other fragments can jam the face, and delay that by over 100 K. Near or below the simulated amounts of N*, DFT's layers rebuild the face or react, so their saturation is unsure, and a real face may go on reacting.", "r²SCAN+rVV10": 923.0}, {"member": "Mo(C6H6)2", "note": "No temperature can be given in rev-vdW-DF2, r²SCAN+rVV10, optB88-vdW and RPBE. The precursor's carbon has no sink in the model's main runs, so any that stays shuts the face, and limits the growth by assumption. A lack of deposition by the precursor alone, or a window's upper end, is therefore no sign that it's stable. In the other limit, if its carbon can also become graphite with no barrier, which may be too easy, the precursor alone first goes on depositing at 525 °C in rev-vdW-DF2. Only bare C atoms and chains become graphite, so any other fragments can jam the face, and delay that by over 100 K."}, {"member": "Mo(CO)6", "note": "No temperature can be given in rev-vdW-DF2, r²SCAN+rVV10, optB88-vdW and RPBE. The precursor's carbon has no sink in the model's main runs, so any that stays shuts the face, and limits the growth by assumption. A lack of deposition by the precursor alone, or a window's upper end, is therefore no sign that it's stable. In the other limit, if its carbon can also become graphite with no barrier, which may be too easy, the precursor alone still stops up to 650 °C in rev-vdW-DF2. Other residues, or fragments that don't reach bare C, can still shut the face, so that is no sign of stability either."}, {"member": "Mo(N(CH3)2)4", "note": "No temperature can be given in RPBE. Perhaps lower in rev-vdW-DF2 and optB88-vdW. Any metal from the precursor by itself grows at this compound face's rates, though it would soon cover the face, so such growth may be false. The precursor's carbon has no sink in the model's main runs, so any that stays shuts the face, and limits the growth by assumption. A lack of deposition by the precursor alone, or a window's upper end, is therefore no sign that it's stable. In the other limit, if its carbon can also become graphite with no barrier, which may be too easy, the precursor alone first goes on depositing at 50 °C in rev-vdW-DF2. Only bare C atoms and chains become graphite, so any other fragments can jam the face, and delay that by over 100 K. Near or below the simulated amounts of N*, DFT's layers rebuild the face or react, so their saturation is unsure, and a real face may go on reacting.", "rev-vdW-DF2": 323.0, "r²SCAN+rVV10": 348.0, "optB88-vdW": 323.0}, {"member": "Mo(PF3)6", "note": "None up to 923 K in rev-vdW-DF2, r²SCAN+rVV10, optB88-vdW and RPBE."}, {"member": "MoBr4", "note": "None up to 923 K in r²SCAN+rVV10 and RPBE. Any metal from the precursor by itself grows at this compound face's rates, though it would soon cover the face, so such growth may be false. MoBr3 leaves as fast as its vapour pressure in the model allows at 400 °C in r²SCAN+rVV10. That rate is an upper bound, and the pressure can be several powers of ten off, so any etching, onset or end of growth there is unsure. Near or below the simulated amounts of Br*, DFT's layers rebuild the face or react, so their saturation is unsure, and a real face may go on reacting.", "rev-vdW-DF2": 648.0, "optB88-vdW": 698.0}, {"member": "MoCl4", "note": "None up to 923 K in rev-vdW-DF2, r²SCAN+rVV10, optB88-vdW and RPBE. Near or below the simulated amounts of Cl*, DFT's layers rebuild the face or react, so their saturation is unsure, and a real face may go on reacting."}, {"member": "MoCl5", "note": "None up to 923 K in rev-vdW-DF2, r²SCAN+rVV10, optB88-vdW and RPBE. Near or below the simulated amounts of Cl*, DFT's layers rebuild the face or react, so their saturation is unsure, and a real face may go on reacting."}, {"member": "MoF5", "note": "None up to 923 K in rev-vdW-DF2, r²SCAN+rVV10, optB88-vdW and RPBE. MoF4 leaves as fast as its vapour pressure in the model allows at 100 °C in rev-vdW-DF2; 150 °C in optB88-vdW. That rate is an upper bound, and the pressure can be several powers of ten off, so any etching, onset or end of growth there is unsure. Near or below the simulated amounts of F*, DFT's layers rebuild the face or react, so their saturation is unsure, and a real face may go on reacting."}, {"member": "MoF6", "note": "None up to 923 K in rev-vdW-DF2, r²SCAN+rVV10, optB88-vdW and RPBE. Near or below the simulated amounts of F*, DFT's layers rebuild the face or react, so their saturation is unsure, and a real face may go on reacting."}, {"member": "MoH2Cp2", "note": "No temperature can be given in r²SCAN+rVV10 and RPBE. Any metal from the precursor by itself grows at this compound face's rates, though it would soon cover the face, so such growth may be false. The precursor's carbon has no sink in the model's main runs, so any that stays shuts the face, and limits the growth by assumption. A lack of deposition by the precursor alone, or a window's upper end, is therefore no sign that it's stable. In the other limit, if its carbon can also become graphite with no barrier, which may be too easy, the precursor alone first goes on depositing at 450 °C in rev-vdW-DF2. Only bare C atoms and chains become graphite, so any other fragments can jam the face, and delay that by over 100 K."}, {"member": "MoI4", "note": "Any metal from the precursor by itself grows at this compound face's rates, though it would soon cover the face, so such growth may be false. MoI3 leaves as fast as its vapour pressure in the model allows at 425 °C in r²SCAN+rVV10. That rate is an upper bound, and the pressure can be several powers of ten off, so any etching, onset or end of growth there is unsure. In rev-vdW-DF2 MoI4's dose is over 10,000 times its vapour pressure at 50 to 75 °C, so it would probably just condense there. The model doesn't let it, so any growth there may be false. Near or below the simulated amounts of I*, DFT's layers rebuild the face or react, so their saturation is unsure, and a real face may go on reacting.", "rev-vdW-DF2": 423.0, "r²SCAN+rVV10": 498.0, "optB88-vdW": 423.0}, {"member": "MoO2Br2", "note": "None up to 923 K in rev-vdW-DF2, r²SCAN+rVV10, optB88-vdW and RPBE. MoOBr3 or SiO leaves as fast as its vapour pressure in the model allows at 575 °C in rev-vdW-DF2; 75 °C in optB88-vdW. That rate is an upper bound, and the pressure can be several powers of ten off, so any etching, onset or end of growth there is unsure. Near or below the simulated amounts of O*, DFT's layers rebuild the face or react, so their saturation is unsure, and a real face may go on reacting."}, {"member": "MoO2Cl2", "note": "None up to 923 K in rev-vdW-DF2, r²SCAN+rVV10, optB88-vdW and RPBE. Near or below the simulated amounts of O*, DFT's layers rebuild the face or react, so their saturation is unsure, and a real face may go on reacting."}, {"member": "MoOCl4", "note": "None up to 923 K in rev-vdW-DF2, r²SCAN+rVV10, optB88-vdW and RPBE. Near or below the simulated amounts of Cl* and O*, DFT's layers rebuild the face or react, so their saturation is unsure, and a real face may go on reacting."}]}, {"quantity": "the lowest temperature at which one dose of the precursor by itself leaves a C atom a nm² in broken ligands, in K", "methods_and_checks": ["Our own mean-field simulations of thermal ALD on one face of the film, every 25 °C from 50 to 650 °C, with rate constants from plane-wave DFT: rev-vdW-DF2's structures and vibrations, and each functional's single points. Doses are 10 Pa of the precursor for 2 s and 100 Pa of each co-reactant for 10 s. optB88-vdW is close kin to rev-vdW-DF2, and RPBE has no dispersion, which can give a molecule a false barrier to landing. The model has only the film's own surface and buries free carbon only where a quantity says so, so it can miss the decomposition that ends a real window. It assumes that by-products never return, so that an uphill cycle can run, that a dose of Si or B limits itself, and that just one layer of a compound film can react in a cycle, and mixes freely. It also assumes that H and a co-reactant's own species don't crowd the precursor's, though in DFT's layers they do. Many windows rest on that, so a note gives rev-vdW-DF2's value with shared crowding where it differs. Each cycle has its own list of steps, whose choice can change a carbon-bearing precursor's growth hundreds of times, and decide whether there is any. A full layer can jam, since a step's products need their whole size in it, which can give a false lack of growth. Growth can be very sensitive to those sizes: making one residue 7% smaller cut one cycle's a hundredfold, and giving fragments that differ only in H their own sizes, in place of one, moved some onsets by over 200 K, in several functionals alike. Growth counts as the film's where it's near its composition, the precursor doesn't go on depositing with its residues, and no one foreign solid stays favoured, with over one atom a nm² of its foreign elements on the face, through all the doses (in unlimited growth, the precursor's) of the last cycle, or of most of the last ones where they swing. One usually is after some dose, so a real film may be impure. Growth doesn't count as self-limited where a longer dose of the precursor, or of a co-reactant with Al or Zn, was found to raise the deposit steeply, to several layers. All four functionals put every checked deposition from a halide, a carbonyl or RuO4 too far uphill, by about half of its enthalpy's mean size, so a lack of growth, or etching, may be false even where they agree. This model missed our pass mark against published processes (70% of each outcome right, and temperatures within 50 K, better than guessing their median and 75% in order). So did an earlier version, whose cases guided its changes. It ran at its own doses, on flat faces, and is fitted to no case, but wasn't built blind to any. Growth counted, self-limited or not, at any temperature that the paper tried, unless one foreign solid stayed favoured. The figures are rev-vdW-DF2's. Its new cases are too few for a pass. Of 6 processes that grew the metal, it grew it in 3, but all of those are just old cases with one more dose. In 6 that grew an oxide or a nitride, it grew no metal, but nothing else either. For 7 precursors, its temperatures of decomposition were a mean 219 K from the published ones (42% of the absolute temperature; +162 K with its sign), or 120 K (23%; +40 K) if their carbon can become graphite, against 85 K for guessing their median. Many of the published ones are only upper bounds, and one is disputed. On the old cases, which are no test of the changes, it grew the metal in 19 of the 24 that did (RPBE in 4, and rev-vdW-DF2 in 2 if every adsorbate crowds every other), and wrongly in 3 of the 11 that didn't. It was off by 78 K (16%; +58 K) in 18 lowest reported temperatures of growth, against 47 K for guessing, and by 267 K (50%; +255 K) in 8 of decomposition, or 126 K (24%; +37 K) with graphite, against 86 K. Temperatures outside 50 to 650 °C count as those ends, and without graphite 9 of the 15 precursors didn't decompose below 650 °C. Most of the processes that grew the metal burn the ligands of Ru, Rh or Ir, and none confirms the model's growth from a chloride, or of a silicide or an aluminide. The model also missed our pass mark on published processes for Co, Cu, Ni, Pt, W and four nitrides, with no silicide or aluminide among them. They were listed beforehand, but the model was then changed after runs on closely related cycles, and a few weren't calculated. In rev-vdW-DF2 it grew the metal in 13 of 15 that did (7 if every adsorbate crowds every other, and 4 in RPBE), though two of those were only a Cu precursor's own decomposition. The count stayed at 13 until more of nitrogen's steps were added, which made it 14, but that came after these results had been seen, so the gain is no test. It grew the metal in just 2 of 12 more that had been set aside as poorer tests. It grew a conducting nitride in 2 of 10 that did, and only from 450 °C. Of 28 that gave an oxide, another nitride or nothing, it wrongly grew the conductor in 11 (4 with that crowding), and nothing in 14. With O₂ or O₃ as the only co-reactant, all 12 processes of Co, Cu, Ni and W really gave oxides, but it gave the metal in 7. It was off by a mean 122 K (23% of the absolute temperature; +89 K with its sign) in 11 lowest reported temperatures of growth, most of all on the nitrides, against 79 K for guessing their median. In 11 temperatures of decomposition, many only bounds and none on Cu or Ni, it was off by 264 K (51%; +264 K), or 135 K (26%; +84 K) with graphite, against 66 K. Those figures count as 650 °C the 2 that didn't grow below that, and the 7 that didn't decompose (1 with graphite)."], "members": [{"member": "Mo((CH3)3CN)2(N(CH3)2)2", "note": "None up to 923 K in RPBE. Perhaps lower in rev-vdW-DF2, r²SCAN+rVV10 and optB88-vdW. Any metal from the precursor by itself grows at this compound face's rates, though it would soon cover the face, so such growth may be false. The precursor's carbon has no sink in the model's main runs, so any that stays shuts the face, and limits the growth by assumption. A lack of deposition by the precursor alone, or a window's upper end, is therefore no sign that it's stable. In the other limit, if its carbon can also become graphite with no barrier, which may be too easy, the precursor alone first goes on depositing at 550 °C in rev-vdW-DF2. Only bare C atoms and chains become graphite, so any other fragments can jam the face, and delay that by over 100 K. Near or below the simulated amounts of N*, DFT's layers rebuild the face or react, so their saturation is unsure, and a real face may go on reacting.", "rev-vdW-DF2": 323.0, "r²SCAN+rVV10": 323.0, "optB88-vdW": 323.0}, {"member": "Mo(C6H6)2", "note": "None up to 923 K in RPBE. The precursor's carbon has no sink in the model's main runs, so any that stays shuts the face, and limits the growth by assumption. A lack of deposition by the precursor alone, or a window's upper end, is therefore no sign that it's stable. In the other limit, if its carbon can also become graphite with no barrier, which may be too easy, the precursor alone first goes on depositing at 525 °C in rev-vdW-DF2. Only bare C atoms and chains become graphite, so any other fragments can jam the face, and delay that by over 100 K.", "r²SCAN+rVV10": 423.0, "optB88-vdW": 598.0}, {"member": "Mo(CO)6", "note": "None up to 923 K in rev-vdW-DF2, r²SCAN+rVV10, optB88-vdW and RPBE. The precursor's carbon has no sink in the model's main runs, so any that stays shuts the face, and limits the growth by assumption. A lack of deposition by the precursor alone, or a window's upper end, is therefore no sign that it's stable. In the other limit, if its carbon can also become graphite with no barrier, which may be too easy, the precursor alone still stops up to 650 °C in rev-vdW-DF2. Other residues, or fragments that don't reach bare C, can still shut the face, so that is no sign of stability either."}, {"member": "Mo(N(CH3)2)4", "note": "None up to 923 K in RPBE. Perhaps lower in rev-vdW-DF2, r²SCAN+rVV10 and optB88-vdW. With shared crowding, none. Any metal from the precursor by itself grows at this compound face's rates, though it would soon cover the face, so such growth may be false. The precursor's carbon has no sink in the model's main runs, so any that stays shuts the face, and limits the growth by assumption. A lack of deposition by the precursor alone, or a window's upper end, is therefore no sign that it's stable. In the other limit, if its carbon can also become graphite with no barrier, which may be too easy, the precursor alone first goes on depositing at 50 °C in rev-vdW-DF2. Only bare C atoms and chains become graphite, so any other fragments can jam the face, and delay that by over 100 K. Near or below the simulated amounts of N*, DFT's layers rebuild the face or react, so their saturation is unsure, and a real face may go on reacting.", "rev-vdW-DF2": 323.0, "r²SCAN+rVV10": 323.0, "optB88-vdW": 323.0}, {"member": "MoH2Cp2", "note": "None up to 923 K in RPBE. Perhaps lower in rev-vdW-DF2, r²SCAN+rVV10 and optB88-vdW. Any metal from the precursor by itself grows at this compound face's rates, though it would soon cover the face, so such growth may be false. The precursor's carbon has no sink in the model's main runs, so any that stays shuts the face, and limits the growth by assumption. A lack of deposition by the precursor alone, or a window's upper end, is therefore no sign that it's stable. In the other limit, if its carbon can also become graphite with no barrier, which may be too easy, the precursor alone first goes on depositing at 450 °C in rev-vdW-DF2. Only bare C atoms and chains become graphite, so any other fragments can jam the face, and delay that by over 100 K.", "rev-vdW-DF2": 323.0, "r²SCAN+rVV10": 323.0, "optB88-vdW": 323.0}]}, {"quantity": "the lowest temperature at which the precursor by itself goes on depositing if its carbon can also become graphite with no barrier, in K", "methods_and_checks": ["Our own mean-field simulations of thermal ALD on one face of the film, every 25 °C from 50 to 650 °C, with rate constants from plane-wave DFT: rev-vdW-DF2's structures and vibrations, and each functional's single points. Doses are 10 Pa of the precursor for 2 s and 100 Pa of each co-reactant for 10 s. optB88-vdW is close kin to rev-vdW-DF2, and RPBE has no dispersion, which can give a molecule a false barrier to landing. The model has only the film's own surface and buries free carbon only where a quantity says so, so it can miss the decomposition that ends a real window. It assumes that by-products never return, so that an uphill cycle can run, that a dose of Si or B limits itself, and that just one layer of a compound film can react in a cycle, and mixes freely. It also assumes that H and a co-reactant's own species don't crowd the precursor's, though in DFT's layers they do. Many windows rest on that, so a note gives rev-vdW-DF2's value with shared crowding where it differs. Each cycle has its own list of steps, whose choice can change a carbon-bearing precursor's growth hundreds of times, and decide whether there is any. A full layer can jam, since a step's products need their whole size in it, which can give a false lack of growth. Growth can be very sensitive to those sizes: making one residue 7% smaller cut one cycle's a hundredfold, and giving fragments that differ only in H their own sizes, in place of one, moved some onsets by over 200 K, in several functionals alike. Growth counts as the film's where it's near its composition, the precursor doesn't go on depositing with its residues, and no one foreign solid stays favoured, with over one atom a nm² of its foreign elements on the face, through all the doses (in unlimited growth, the precursor's) of the last cycle, or of most of the last ones where they swing. One usually is after some dose, so a real film may be impure. Growth doesn't count as self-limited where a longer dose of the precursor, or of a co-reactant with Al or Zn, was found to raise the deposit steeply, to several layers. All four functionals put every checked deposition from a halide, a carbonyl or RuO4 too far uphill, by about half of its enthalpy's mean size, so a lack of growth, or etching, may be false even where they agree. This model missed our pass mark against published processes (70% of each outcome right, and temperatures within 50 K, better than guessing their median and 75% in order). So did an earlier version, whose cases guided its changes. It ran at its own doses, on flat faces, and is fitted to no case, but wasn't built blind to any. Growth counted, self-limited or not, at any temperature that the paper tried, unless one foreign solid stayed favoured. The figures are rev-vdW-DF2's. Its new cases are too few for a pass. Of 6 processes that grew the metal, it grew it in 3, but all of those are just old cases with one more dose. In 6 that grew an oxide or a nitride, it grew no metal, but nothing else either. For 7 precursors, its temperatures of decomposition were a mean 219 K from the published ones (42% of the absolute temperature; +162 K with its sign), or 120 K (23%; +40 K) if their carbon can become graphite, against 85 K for guessing their median. Many of the published ones are only upper bounds, and one is disputed. On the old cases, which are no test of the changes, it grew the metal in 19 of the 24 that did (RPBE in 4, and rev-vdW-DF2 in 2 if every adsorbate crowds every other), and wrongly in 3 of the 11 that didn't. It was off by 78 K (16%; +58 K) in 18 lowest reported temperatures of growth, against 47 K for guessing, and by 267 K (50%; +255 K) in 8 of decomposition, or 126 K (24%; +37 K) with graphite, against 86 K. Temperatures outside 50 to 650 °C count as those ends, and without graphite 9 of the 15 precursors didn't decompose below 650 °C. Most of the processes that grew the metal burn the ligands of Ru, Rh or Ir, and none confirms the model's growth from a chloride, or of a silicide or an aluminide. The model also missed our pass mark on published processes for Co, Cu, Ni, Pt, W and four nitrides, with no silicide or aluminide among them. They were listed beforehand, but the model was then changed after runs on closely related cycles, and a few weren't calculated. In rev-vdW-DF2 it grew the metal in 13 of 15 that did (7 if every adsorbate crowds every other, and 4 in RPBE), though two of those were only a Cu precursor's own decomposition. The count stayed at 13 until more of nitrogen's steps were added, which made it 14, but that came after these results had been seen, so the gain is no test. It grew the metal in just 2 of 12 more that had been set aside as poorer tests. It grew a conducting nitride in 2 of 10 that did, and only from 450 °C. Of 28 that gave an oxide, another nitride or nothing, it wrongly grew the conductor in 11 (4 with that crowding), and nothing in 14. With O₂ or O₃ as the only co-reactant, all 12 processes of Co, Cu, Ni and W really gave oxides, but it gave the metal in 7. It was off by a mean 122 K (23% of the absolute temperature; +89 K with its sign) in 11 lowest reported temperatures of growth, most of all on the nitrides, against 79 K for guessing their median. In 11 temperatures of decomposition, many only bounds and none on Cu or Ni, it was off by 264 K (51%; +264 K), or 135 K (26%; +84 K) with graphite, against 66 K. Those figures count as 650 °C the 2 that didn't grow below that, and the 7 that didn't decompose (1 with graphite)."], "members": [{"member": "Mo((CH3)3CN)2(N(CH3)2)2", "note": "No temperature can be given in RPBE. Any metal from the precursor by itself grows at this compound face's rates, though it would soon cover the face, so such growth may be false. The precursor's carbon has no sink in the model's main runs, so any that stays shuts the face, and limits the growth by assumption. A lack of deposition by the precursor alone, or a window's upper end, is therefore no sign that it's stable. In the other limit, if its carbon can also become graphite with no barrier, which may be too easy, the precursor alone first goes on depositing at 550 °C in rev-vdW-DF2. Only bare C atoms and chains become graphite, so any other fragments can jam the face, and delay that by over 100 K. Near or below the simulated amounts of N*, DFT's layers rebuild the face or react, so their saturation is unsure, and a real face may go on reacting.", "r²SCAN+rVV10": 923.0}, {"member": "Mo(C6H6)2", "note": "No temperature can be given in RPBE. The precursor's carbon has no sink in the model's main runs, so any that stays shuts the face, and limits the growth by assumption. A lack of deposition by the precursor alone, or a window's upper end, is therefore no sign that it's stable. In the other limit, if its carbon can also become graphite with no barrier, which may be too easy, the precursor alone first goes on depositing at 525 °C in rev-vdW-DF2. Only bare C atoms and chains become graphite, so any other fragments can jam the face, and delay that by over 100 K."}, {"member": "Mo(CO)6", "note": "No temperature can be given in rev-vdW-DF2, r²SCAN+rVV10, optB88-vdW and RPBE. The precursor's carbon has no sink in the model's main runs, so any that stays shuts the face, and limits the growth by assumption. A lack of deposition by the precursor alone, or a window's upper end, is therefore no sign that it's stable. In the other limit, if its carbon can also become graphite with no barrier, which may be too easy, the precursor alone still stops up to 650 °C in rev-vdW-DF2. Other residues, or fragments that don't reach bare C, can still shut the face, so that is no sign of stability either."}, {"member": "Mo(N(CH3)2)4", "note": "No temperature can be given in RPBE. Perhaps lower in rev-vdW-DF2 and optB88-vdW. Any metal from the precursor by itself grows at this compound face's rates, though it would soon cover the face, so such growth may be false. The precursor's carbon has no sink in the model's main runs, so any that stays shuts the face, and limits the growth by assumption. A lack of deposition by the precursor alone, or a window's upper end, is therefore no sign that it's stable. In the other limit, if its carbon can also become graphite with no barrier, which may be too easy, the precursor alone first goes on depositing at 50 °C in rev-vdW-DF2. Only bare C atoms and chains become graphite, so any other fragments can jam the face, and delay that by over 100 K. Near or below the simulated amounts of N*, DFT's layers rebuild the face or react, so their saturation is unsure, and a real face may go on reacting.", "rev-vdW-DF2": 323.0, "r²SCAN+rVV10": 348.0, "optB88-vdW": 323.0}, {"member": "MoH2Cp2", "note": "No temperature can be given in RPBE. Any metal from the precursor by itself grows at this compound face's rates, though it would soon cover the face, so such growth may be false. The precursor's carbon has no sink in the model's main runs, so any that stays shuts the face, and limits the growth by assumption. A lack of deposition by the precursor alone, or a window's upper end, is therefore no sign that it's stable. In the other limit, if its carbon can also become graphite with no barrier, which may be too easy, the precursor alone first goes on depositing at 450 °C in rev-vdW-DF2. Only bare C atoms and chains become graphite, so any other fragments can jam the face, and delay that by over 100 K.", "optB88-vdW": 698.0}]}, {"quantity": "the width of the film's window of self-limited growth up to 400 °C, in K (25 for each temperature in it)", "methods_and_checks": ["Our own mean-field simulations of thermal ALD on one face of the film, every 25 °C from 50 to 650 °C, with rate constants from plane-wave DFT: rev-vdW-DF2's structures and vibrations, and each functional's single points. Doses are 10 Pa of the precursor for 2 s and 100 Pa of each co-reactant for 10 s. optB88-vdW is close kin to rev-vdW-DF2, and RPBE has no dispersion, which can give a molecule a false barrier to landing. The model has only the film's own surface and buries free carbon only where a quantity says so, so it can miss the decomposition that ends a real window. It assumes that by-products never return, so that an uphill cycle can run, that a dose of Si or B limits itself, and that just one layer of a compound film can react in a cycle, and mixes freely. It also assumes that H and a co-reactant's own species don't crowd the precursor's, though in DFT's layers they do. Many windows rest on that, so a note gives rev-vdW-DF2's value with shared crowding where it differs. Each cycle has its own list of steps, whose choice can change a carbon-bearing precursor's growth hundreds of times, and decide whether there is any. A full layer can jam, since a step's products need their whole size in it, which can give a false lack of growth. Growth can be very sensitive to those sizes: making one residue 7% smaller cut one cycle's a hundredfold, and giving fragments that differ only in H their own sizes, in place of one, moved some onsets by over 200 K, in several functionals alike. Growth counts as the film's where it's near its composition, the precursor doesn't go on depositing with its residues, and no one foreign solid stays favoured, with over one atom a nm² of its foreign elements on the face, through all the doses (in unlimited growth, the precursor's) of the last cycle, or of most of the last ones where they swing. One usually is after some dose, so a real film may be impure. Growth doesn't count as self-limited where a longer dose of the precursor, or of a co-reactant with Al or Zn, was found to raise the deposit steeply, to several layers. All four functionals put every checked deposition from a halide, a carbonyl or RuO4 too far uphill, by about half of its enthalpy's mean size, so a lack of growth, or etching, may be false even where they agree. This model missed our pass mark against published processes (70% of each outcome right, and temperatures within 50 K, better than guessing their median and 75% in order). So did an earlier version, whose cases guided its changes. It ran at its own doses, on flat faces, and is fitted to no case, but wasn't built blind to any. Growth counted, self-limited or not, at any temperature that the paper tried, unless one foreign solid stayed favoured. The figures are rev-vdW-DF2's. Its new cases are too few for a pass. Of 6 processes that grew the metal, it grew it in 3, but all of those are just old cases with one more dose. In 6 that grew an oxide or a nitride, it grew no metal, but nothing else either. For 7 precursors, its temperatures of decomposition were a mean 219 K from the published ones (42% of the absolute temperature; +162 K with its sign), or 120 K (23%; +40 K) if their carbon can become graphite, against 85 K for guessing their median. Many of the published ones are only upper bounds, and one is disputed. On the old cases, which are no test of the changes, it grew the metal in 19 of the 24 that did (RPBE in 4, and rev-vdW-DF2 in 2 if every adsorbate crowds every other), and wrongly in 3 of the 11 that didn't. It was off by 78 K (16%; +58 K) in 18 lowest reported temperatures of growth, against 47 K for guessing, and by 267 K (50%; +255 K) in 8 of decomposition, or 126 K (24%; +37 K) with graphite, against 86 K. Temperatures outside 50 to 650 °C count as those ends, and without graphite 9 of the 15 precursors didn't decompose below 650 °C. Most of the processes that grew the metal burn the ligands of Ru, Rh or Ir, and none confirms the model's growth from a chloride, or of a silicide or an aluminide. The model also missed our pass mark on published processes for Co, Cu, Ni, Pt, W and four nitrides, with no silicide or aluminide among them. They were listed beforehand, but the model was then changed after runs on closely related cycles, and a few weren't calculated. In rev-vdW-DF2 it grew the metal in 13 of 15 that did (7 if every adsorbate crowds every other, and 4 in RPBE), though two of those were only a Cu precursor's own decomposition. The count stayed at 13 until more of nitrogen's steps were added, which made it 14, but that came after these results had been seen, so the gain is no test. It grew the metal in just 2 of 12 more that had been set aside as poorer tests. It grew a conducting nitride in 2 of 10 that did, and only from 450 °C. Of 28 that gave an oxide, another nitride or nothing, it wrongly grew the conductor in 11 (4 with that crowding), and nothing in 14. With O₂ or O₃ as the only co-reactant, all 12 processes of Co, Cu, Ni and W really gave oxides, but it gave the metal in 7. It was off by a mean 122 K (23% of the absolute temperature; +89 K with its sign) in 11 lowest reported temperatures of growth, most of all on the nitrides, against 79 K for guessing their median. In 11 temperatures of decomposition, many only bounds and none on Cu or Ni, it was off by 264 K (51%; +264 K), or 135 K (26%; +84 K) with graphite, against 66 K. Those figures count as 650 °C the 2 that didn't grow below that, and the 7 that didn't decompose (1 with graphite)."], "members": [{"member": "Mo((CH3)3CN)2(N(CH3)2)2", "note": "Any metal from the precursor by itself grows at this compound face's rates, though it would soon cover the face, so such growth may be false. The precursor's carbon has no sink in the model's main runs, so any that stays shuts the face, and limits the growth by assumption. A lack of deposition by the precursor alone, or a window's upper end, is therefore no sign that it's stable. In the other limit, if its carbon can also become graphite with no barrier, which may be too easy, the precursor alone first goes on depositing at 550 °C in rev-vdW-DF2. Only bare C atoms and chains become graphite, so any other fragments can jam the face, and delay that by over 100 K. Near or below the simulated amounts of I* and N*, DFT's layers rebuild the face or react, so their saturation is unsure, and a real face may go on reacting.", "rev-vdW-DF2": 0.0, "r²SCAN+rVV10": 0.0, "optB88-vdW": 0.0, "RPBE": 0.0}, {"member": "Mo(C6H6)2", "note": "The precursor's carbon has no sink in the model's main runs, so any that stays shuts the face, and limits the growth by assumption. A lack of deposition by the precursor alone, or a window's upper end, is therefore no sign that it's stable. In the other limit, if its carbon can also become graphite with no barrier, which may be too easy, the precursor alone first goes on depositing at 525 °C in rev-vdW-DF2. Only bare C atoms and chains become graphite, so any other fragments can jam the face, and delay that by over 100 K. Near or below the simulated amounts of I*, DFT's layers rebuild the face or react, so their saturation is unsure, and a real face may go on reacting.", "rev-vdW-DF2": 0.0, "r²SCAN+rVV10": 0.0, "optB88-vdW": 0.0, "RPBE": 0.0}, {"member": "Mo(CO)6", "note": "The precursor's carbon has no sink in the model's main runs, so any that stays shuts the face, and limits the growth by assumption. A lack of deposition by the precursor alone, or a window's upper end, is therefore no sign that it's stable. In the other limit, if its carbon can also become graphite with no barrier, which may be too easy, the precursor alone still stops up to 650 °C in rev-vdW-DF2. Other residues, or fragments that don't reach bare C, can still shut the face, so that is no sign of stability either. Near or below the simulated amounts of I*, DFT's layers rebuild the face or react, so their saturation is unsure, and a real face may go on reacting.", "rev-vdW-DF2": 0.0, "r²SCAN+rVV10": 0.0, "optB88-vdW": 0.0, "RPBE": 0.0}, {"member": "Mo(N(CH3)2)4", "note": "Any metal from the precursor by itself grows at this compound face's rates, though it would soon cover the face, so such growth may be false. The precursor's carbon has no sink in the model's main runs, so any that stays shuts the face, and limits the growth by assumption. A lack of deposition by the precursor alone, or a window's upper end, is therefore no sign that it's stable. In the other limit, if its carbon can also become graphite with no barrier, which may be too easy, the precursor alone first goes on depositing at 50 °C in rev-vdW-DF2. Only bare C atoms and chains become graphite, so any other fragments can jam the face, and delay that by over 100 K. Near or below the simulated amounts of I* and N*, DFT's layers rebuild the face or react, so their saturation is unsure, and a real face may go on reacting.", "rev-vdW-DF2": 0.0, "r²SCAN+rVV10": 0.0, "optB88-vdW": 0.0, "RPBE": 0.0}, {"member": "Mo(PF3)6", "note": "Near or below the simulated amounts of I*, DFT's layers rebuild the face or react, so their saturation is unsure, and a real face may go on reacting.", "rev-vdW-DF2": 0.0, "r²SCAN+rVV10": 0.0, "optB88-vdW": 0.0, "RPBE": 0.0}, {"member": "MoBr4", "note": "With shared crowding, 0 K. At 375 °C rev-vdW-DF2 favours solid MoBr2 after MoBr4, by 0.08 eV an atom. The model keeps such atoms on top, for another dose to remove, so a real film may be less pure, or that solid. Any metal from the precursor by itself grows at this compound face's rates, though it would soon cover the face, so such growth may be false. MoBr3 leaves as fast as its vapour pressure in the model allows at 400 °C in r²SCAN+rVV10. That rate is an upper bound, and the pressure can be several powers of ten off, so any etching, onset or end of growth there is unsure. Up to 400 °C the film is etched as MoBr3 in only some functionals (375 to 400 °C in RPBE), so that may be their error. At 375 °C that gas's vapour pressure is about 1e-4 Pa in rev-vdW-DF2, 1e-6 Pa in r²SCAN+rVV10, 1e-5 Pa in optB88-vdW and 1e7 Pa in RPBE. In rev-vdW-DF2 at 275 to 400 °C a dose converts or removes nearly all of the main solid in the one layer within reach, so with a deeper reach it might go on. Near or below the simulated amounts of Br* and I*, DFT's layers rebuild the face or react, so their saturation is unsure, and a real face may go on reacting.", "rev-vdW-DF2": 75.0, "r²SCAN+rVV10": 50.0, "optB88-vdW": 75.0, "RPBE": 0.0}, {"member": "MoCl4", "note": "With shared crowding, 25 K. At 375 °C rev-vdW-DF2 favours solid MoCl2 after MoCl4, by 0.07 eV an atom. The model keeps such atoms on top, for another dose to remove, so a real film may be less pure, or that solid. In rev-vdW-DF2 at 275 to 400 °C a dose converts or removes nearly all of the main solid in the one layer within reach, so with a deeper reach it might go on. Near or below the simulated amounts of Cl* and I*, DFT's layers rebuild the face or react, so their saturation is unsure, and a real face may go on reacting.", "rev-vdW-DF2": 75.0, "r²SCAN+rVV10": 0.0, "optB88-vdW": 75.0, "RPBE": 0.0}, {"member": "MoCl5", "note": "At 250 °C in r²SCAN+rVV10; 250 °C in optB88-vdW the cycles don't settle, but swing, and their mean is given. Such swings need the model's uniform layer, and may not be real. In rev-vdW-DF2 at 300 to 400 °C a dose converts or removes nearly all of the main solid in the one layer within reach, so with a deeper reach it might go on. Near or below the simulated amounts of Cl* and I*, DFT's layers rebuild the face or react, so their saturation is unsure, and a real face may go on reacting.", "rev-vdW-DF2": 0.0, "r²SCAN+rVV10": 0.0, "optB88-vdW": 0.0, "RPBE": 0.0}, {"member": "MoF5", "note": "With shared crowding, 0 K. MoF4 leaves as fast as its vapour pressure in the model allows at 100 °C in rev-vdW-DF2; 150 °C in optB88-vdW. That rate is an upper bound, and the pressure can be several powers of ten off, so any etching, onset or end of growth there is unsure. In rev-vdW-DF2 at 300 to 400 °C a dose converts or removes nearly all of the main solid in the one layer within reach, so with a deeper reach it might go on. Near or below the simulated amounts of F* and I*, DFT's layers rebuild the face or react, so their saturation is unsure, and a real face may go on reacting.", "rev-vdW-DF2": 75.0, "r²SCAN+rVV10": 0.0, "optB88-vdW": 75.0, "RPBE": 0.0}, {"member": "MoF6", "note": "With shared crowding, 25 K. At 250 to 275 °C in r²SCAN+rVV10 the cycles don't settle, but swing, and their mean is given. Such swings need the model's uniform layer, and may not be real. In rev-vdW-DF2 at 275 to 400 °C a dose converts or removes nearly all of the main solid in the one layer within reach, so with a deeper reach it might go on. Near or below the simulated amounts of F* and I*, DFT's layers rebuild the face or react, so their saturation is unsure, and a real face may go on reacting.", "rev-vdW-DF2": 75.0, "r²SCAN+rVV10": 0.0, "optB88-vdW": 75.0, "RPBE": 0.0}, {"member": "MoH2Cp2", "note": "Any metal from the precursor by itself grows at this compound face's rates, though it would soon cover the face, so such growth may be false. The precursor's carbon has no sink in the model's main runs, so any that stays shuts the face, and limits the growth by assumption. A lack of deposition by the precursor alone, or a window's upper end, is therefore no sign that it's stable. In the other limit, if its carbon can also become graphite with no barrier, which may be too easy, the precursor alone first goes on depositing at 450 °C in rev-vdW-DF2. Only bare C atoms and chains become graphite, so any other fragments can jam the face, and delay that by over 100 K. Near or below the simulated amounts of I*, DFT's layers rebuild the face or react, so their saturation is unsure, and a real face may go on reacting.", "rev-vdW-DF2": 0.0, "r²SCAN+rVV10": 0.0, "optB88-vdW": 0.0, "RPBE": 0.0}, {"member": "MoI4", "note": "Any metal from the precursor by itself grows at this compound face's rates, though it would soon cover the face, so such growth may be false. MoI3 leaves as fast as its vapour pressure in the model allows at 425 °C in r²SCAN+rVV10. That rate is an upper bound, and the pressure can be several powers of ten off, so any etching, onset or end of growth there is unsure. In rev-vdW-DF2 MoI4's dose is over 10,000 times its vapour pressure at 50 to 75 °C, so it would probably just condense there. The model doesn't let it, so any growth there may be false. In rev-vdW-DF2 at 150 to 225 °C a dose converts or removes nearly all of the main solid in the one layer within reach, so with a deeper reach it might go on. Near or below the simulated amounts of I*, DFT's layers rebuild the face or react, so their saturation is unsure, and a real face may go on reacting.", "rev-vdW-DF2": 0.0, "r²SCAN+rVV10": 0.0, "optB88-vdW": 0.0, "RPBE": 0.0}, {"member": "MoO2Br2", "note": "MoOBr3 or SiO leaves as fast as its vapour pressure in the model allows at 550 to 650 °C in rev-vdW-DF2; 75 and 550 to 650 °C in optB88-vdW. That rate is an upper bound, and the pressure can be several powers of ten off, so any etching, onset or end of growth there is unsure. Near or below the simulated amounts of I* and O*, DFT's layers rebuild the face or react, so their saturation is unsure, and a real face may go on reacting.", "rev-vdW-DF2": 0.0, "r²SCAN+rVV10": 0.0, "optB88-vdW": 0.0, "RPBE": 0.0}, {"member": "MoO2Cl2", "note": "SiO leaves as fast as its vapour pressure in the model allows at 550 to 650 °C in rev-vdW-DF2; 550 to 650 °C in optB88-vdW. That rate is an upper bound, and the pressure can be several powers of ten off, so any etching, onset or end of growth there is unsure. Near or below the simulated amounts of I* and O*, DFT's layers rebuild the face or react, so their saturation is unsure, and a real face may go on reacting.", "rev-vdW-DF2": 0.0, "r²SCAN+rVV10": 0.0, "optB88-vdW": 0.0, "RPBE": 0.0}, {"member": "MoOCl4", "note": "SiO leaves as fast as its vapour pressure in the model allows at 550 to 650 °C in rev-vdW-DF2; 550 to 650 °C in optB88-vdW. That rate is an upper bound, and the pressure can be several powers of ten off, so any etching, onset or end of growth there is unsure. At 250 °C in r²SCAN+rVV10 the cycles don't settle, but swing, and their mean is given. Such swings need the model's uniform layer, and may not be real. Up to 400 °C the film is etched as MoOCl3 in only some functionals (275 and 325 to 375 °C in rev-vdW-DF2; 250 to 275 °C in optB88-vdW; 150 to 400 °C in RPBE), so that may be their error. Up to 400 °C the film is etched as MoCl4 in only some functionals (125 °C in RPBE), so that may be their error. In rev-vdW-DF2 at 275 to 400 °C a dose converts or removes nearly all of the main solid in the one layer within reach, so with a deeper reach it might go on. Near or below the simulated amounts of Cl*, I* and O*, DFT's layers rebuild the face or react, so their saturation is unsure, and a real face may go on reacting.", "rev-vdW-DF2": 0.0, "r²SCAN+rVV10": 0.0, "optB88-vdW": 50.0, "RPBE": 0.0}], "agreement": {"all methods but RPBE": {"on_each_member's_sign": {"agree": 1, "disagree": 0, "too_close_to_tell": 14}, "on_each_pair's_order": {"agree": 10, "disagree": 0, "too_close_to_tell": 95}}, "all methods": {"on_each_member's_sign": {"agree": 0, "disagree": 0, "too_close_to_tell": 15}, "on_each_pair's_order": {"agree": 0, "disagree": 0, "too_close_to_tell": 105}}, "r²SCAN+rVV10 against rev-vdW-DF2": {"on_each_member's_sign": {"agree": 1, "disagree": 0, "too_close_to_tell": 14}, "on_each_pair's_order": {"agree": 11, "disagree": 0, "too_close_to_tell": 94}, "mean_difference": -16.7, "mean_absolute_difference_as_percent_of_the_mean_size": null, "mean_absolute_difference_in_changes_between_members_as_percent_of_their_mean_size": 87.9}, "optB88-vdW against rev-vdW-DF2": {"on_each_member's_sign": {"agree": 4, "disagree": 0, "too_close_to_tell": 11}, "on_each_pair's_order": {"agree": 40, "disagree": 0, "too_close_to_tell": 65}, "mean_difference": 3.33, "mean_absolute_difference_as_percent_of_the_mean_size": null, "mean_absolute_difference_in_changes_between_members_as_percent_of_their_mean_size": 21.2}, "RPBE against rev-vdW-DF2": {"on_each_member's_sign": {"agree": 0, "disagree": 0, "too_close_to_tell": 15}, "on_each_pair's_order": {"agree": 0, "disagree": 0, "too_close_to_tell": 105}, "mean_difference": -20.0, "mean_absolute_difference_as_percent_of_the_mean_size": null, "mean_absolute_difference_in_changes_between_members_as_percent_of_their_mean_size": 100.0}}}]}